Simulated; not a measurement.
{"formula": "AgPoBr4", "space_group": "Cccm", "property": "orbital make-up of the electronic states", "method": {"name": "r²SCAN+rVV10, with Löwdin's projections of the states", "program": "our DFT code", "known_error": "In our tests on 61 crystals, our DFT code and VASP agreed within 0.05 eV on a centre and 1 point on a share nine times in ten, but another choice of orbitals often changes a share by 10 to 60% of itself, and typically moves a centre by 0.1 eV, or by 0.3 for an early metal's d and 0.7 for a metal's p."}, "notes": ["Our DFT code projects the states on free atoms' orbitals, made orthogonal by Löwdin's method, and our own script averages over energy, so counts and shares are approximate.", "A shell's centre is the mean energy of the middle 80% of its filled states, over all its element's atoms, and its marks are the means around their 10% and 90% points. Its count includes its share of the bonds, so a formally empty shell has one too.", "Energies are from the Fermi level, and states are counted down to −12 eV, or −17 for Po 6p and Br 4p. A shell may have gaps between its marks, so its centre is a mean and needn't be a level. Weight in a distant band can pull a mark far out, and the centre too.", "Densities of states are of both spins, and are converged to about 5%, except beside narrow peaks and in dips. Those at the Fermi level are averaged over about 0.1 eV, so beside a steep edge they take in its tail.", "The rest of the states lies in shells that aren't named, such as most elements' outer s, or in no orbital, as between the atoms. Most metals' empty p shells aren't projected on, so their neighbours' counts and shares take in part of that weight.", "These states are calculated without spin–orbit coupling, which would split Br 4p and Po 6p.", "The remaining notes are on the crystal's structure and ground state.", "Nearly all the compounds of Po from which the hull is built are copies of like elements' compounds, so a missing competing phase is likelier than usual."], "caution": "The crystal's structure or ground state is in some doubt; see the notes after the results.", "structure": {"cell": {"a": 8.232, "b": 11.213, "c": 8.25}, "sites": [["Ag", "4a", 0, 0, 0.25], ["Po", "4e", 0.25, 0.25, 0], ["Br", "8h", 0, 0.2568, 0.25], ["Br", "8l", 0.2424, 0.0028, 0]], "relaxed_in": "r²SCAN+rVV10", "starting_structure": "a guess, made by putting other elements into another crystal's structure, with its cell estimated from like compounds, by learned potentials and a fit to DFT's volumes"}, "values": {"filled_shells": {"Ag 4d": {"electrons_per_atom": 9.9, "centre_eV": -2.72, "lower_mark_eV": -3.9, "upper_mark_eV": -1.1}, "Po 6p": {"electrons_per_atom": 3.1, "centre_eV": null, "lower_mark_eV": null, "upper_mark_eV": -0.5}, "Br 4p": {"electrons_per_atom": 5.4, "centre_eV": -3.09, "lower_mark_eV": -5.1, "upper_mark_eV": -1.4}}, "states_at_the_fermi_level_per_eV_per_atom": 0.16, "mean_states_per_eV_per_atom_in_ranges_from_the_fermi_level": {"−1.5 to 0 eV": 0.55, "−0.3 to 0 eV": 0.2, "0 to 0.3 eV": 0.15, "0 to 1.5 eV": 0.12}, "shares_at_the_fermi_level_percent": {"Po 6p": 55, "Br 4p": 35, "Ag 4d": 3, "the rest": 7}, "states_at_the_fermi_level_per_eV_per_atom_of_its_element": {"Ag 4d": 0.033, "Po 6p": 0.53, "Br 4p": 0.084}}, "ground_state": {"method": "r²SCAN+rVV10", "program": "our DFT code", "energy_above_hull_meV_per_atom": 46, "magnetic_order": "none"}, "notes_on_the_results": {"notes": ["Part of Po 6p lies far down, among the s bands, which pull its lower mark down to −10.2 eV, and can pull its centre too, which comes out at −4.32 eV, so neither is given as a value.", "Within 1.5 eV of the Fermi level the density of states, per eV and atom and averaged over about 0.1 eV, is highest (1.51) at −0.95 eV. It stays above half of that from −1.23 to −0.83 eV. Within 1.5 eV of the Fermi level it is lowest (0.015) at +1.25 eV.", "The remaining notes are on the crystal's structure and ground state.", "In our runs, under 1% of the halogen-rich crystals that began from a measured structure were metals without moments. So the real crystal may distort, split its valences or take moments, and have a gap, though HSE06 seldom opened one in such a metal's own structure."]}, "run_times": {"this_property": ["Our DFT code, r²SCAN+rVV10 single point with density of states (12 atoms, 180 k-points, 800-point k-mesh for the density of states): 22 s on 16 vCPUs (AMD EPYC)."]}}